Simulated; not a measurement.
{"formula": "Fr3LaBi2O6", "space_group": "P-3m1", "property": "band gap", "method": {"name": "HSE06, without phonons or spin–orbit coupling, but for the values that name the coupling", "program": "dft", "known_error": "In our tests on 150 semiconductors to which it gave 1 to 4 eV, HSE06 missed the measured gap by 0.3 eV on average, and was up to about 1 eV too narrow in ionic ones."}, "notes": ["The change that spin–orbit coupling makes to the gap is from HSE06 made self-consistent with it.", "In our tests on 16 gaps under 4 eV, HSE06 with the coupling was 0.2 eV narrower than measured on average, and it can be 1 eV narrower in an ionic crystal.", "The remaining notes are on the crystal's structure and ground state.", "Nearly all the compounds of Fr from which the hull is built are copies of like elements' compounds, so a missing competing phase is likelier than usual."], "values": {"band_gap_eV": 3.91, "gap_type": "indirect", "valence_top_at": "L", "conduction_bottom_at": "K", "least_direct_gap_eV": 4.03, "least_direct_gap_at": "Γ", "band_gap_with_spin_orbit_eV": 3.78, "least_direct_gap_with_spin_orbit_eV": 3.82}, "structure": {"cell": {"a": 6.519, "c": 7.953}, "sites": [["Fr", "1a", 0, 0, 0], ["Fr", "2d", "1/3", "2/3", 0.3381], ["La", "1b", 0, 0, 0.5], ["Bi", "2d", "1/3", "2/3", 0.8026], ["O", "6i", 0.1741, 0.8259, 0.6779]], "relaxed_in": "r²SCAN+rVV10", "starting_structure": "a guess, made by putting other elements into another crystal's structure, with its cell estimated from like compounds, by learned potentials and a fit to DFT's volumes"}, "ground_state": {"method": "r²SCAN+rVV10", "program": "dft", "energy_above_hull_meV_per_atom": 0, "band_gap_eV": 3.19, "band_gap_with_spin_orbit_eV": 3.04, "magnetic_order": "none"}, "run_times": {"this_property": ["HSE06 single point with band energies, 2 runs (12 atoms, 18 k-points): 13 s (bands at 1 k-point) and 17 s (bands at 4 k-points) on 16 vCPUs (Intel Xeon).", "HSE06+SOC single point with band energies (12 atoms, 18 k-points, bands at 1 k-point): 12 min on 32 vCPUs (Intel Xeon).", "Together these used 6.4 vCPU-hours."]}}